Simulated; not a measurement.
{"reaction": "Pt(acac)2 + SiH2Cl2 → PtH(acac) + SiHCl2OC(CH3)(CHC(CH3)(O))", "what": "Exchange of ligands in the gas: acac on Pt changes places with H on the Si of SiH2Cl2.", "abbreviations": {"acac": "acetylacetonate, C5H7O2"}, "about": "One reaction of two uncharged molecules in the gas. The first is a precursor for atomic layer or chemical vapour deposition, a fragment of one or the product of its earlier exchanges, and the other a co-reactant, etchant, by-product or radical that it may meet. Such reactions run where doses overlap, and are only analogues of those on a surface. The reaction was listed by rule, so the same pair may react faster in another way, and its molecules may never have been made. Each is taken as a monomer, though some, such as BH3 and many of Al's, dimerise. Formulas show which atoms are joined, and no multiple bonds.", "method": {"program": "PySCF 2.15.1, in Gaussian basis sets with density fitting. Elements beyond Kr have scalar-relativistic core potentials, and lighter ones no relativity.", "search": "The learned potential OrbMol-v2 searched each molecule's shapes, conformers and spins. It sought the path from random guesses with the bonds half made, and by drawing the free molecules together, and followed each saddle down on both sides. Isomers of one complex are taken to interconvert freely.", "structures": "The lowest few forms of each molecule and the lowest path's saddles were relaxed in ωB97X-D3(BJ), in def2-TZVP with def2-SVP on C and H. So were that path's intermediates, and the reactants' complex and the deepest one where the potential binds them by over 34 kJ/mol, in one whole spin. That functional also gave the harmonic vibrations (by finite differences), the dipoles, the Mayer bond orders and the Hirshfeld charges, whose free atoms are spherical, spin-restricted Hartree–Fock ones.", "energies": "Single points on those structures in def2-TZVPD, with no counterpoise correction. ωB97M-V is the main method, and each molecule has the spin that is lowest in it. Open shells are unrestricted, and so is a singlet saddle, pair's complex or molecule with a partly filled d shell, where ωB97X-D3(BJ) finds that lower. Those states were tested for stability only in that functional, from which the others start. The d⁰ molecules of Cr, Ru and Os were tested too, unless a doubt says otherwise, but are taken as open shells only where all four functionals prefer that by 8 kJ/mol or more, since exact exchange favours it. Other singlet molecules are restricted and untested. r²SCAN has no exact exchange, and usually puts barriers too low. Spin–orbit coupling is left out, but for the levels of free O, OH and halogen atoms, which are from separate first-order PBE0 runs in our DFT code.", "thermal_terms": "Ideal gases at 1 bar, of rigid rotors with unscaled harmonic vibrations, each in one conformer. The entropy of modes under about 100 cm⁻¹ is damped by Grimme's formula. All the methods share these terms.", "rates": "Transition-state theory from the free reactants over each saddle, with Eckart's tunnelling. That is in series with their meeting, as hard spheres 5 Å across, and with the products' parting, by detailed balance with such a meeting (or for a single product, with its falling apart at kT/h). They're forward rates, in the limit of high pressure, with any complex in a steady state. An error of 10 kJ/mol changes one eightfold at 300 °C. The shared entropies' error can be tenfold too, and isn't in the spread."}, "known_errors": ["Against measurements on small molecules, ωB97M-V missed three of our five marks. Its reaction enthalpies are off by 7 kJ/mol on average (8%) in 27 cases with no transition metal, which passed, and by 20 (24%) in 14 with one, which missed. Its 16 rates of abstraction are off threefold on average, which passed. Its 12 other rates are off twentyfold, and their changes between like cases by 106%, which missed. The worst are its only two of transition metals: Ti(NMe2)4 with NH3 is ten million times too slow, for no known reason, and Fe(CO)4 with H2, which changes spin, 20,000 times too fast. Its 20 activation energies are off by 7 kJ/mol (42%), which missed. In that order CCSD(T), which lacks that Ti case, is off by 6%, 16%, elevenfold, eightfold and 21%. Four more cases have no calculated rate. Nearly all the rates are of silanes and germanes, and none is of Mo, W, Ru, Rh or Ir, nor of an exchange between centres, a silylation, an addition to an oxo or a transfer of O.", "In 47 random cases with a rate, most of them small, a separate search from other random starts gave one over ten times higher in 1 (2%), by 300,000 times, and over ten times lower in 2.", "DFT refines only the potential's lowest saddle for a stage, unless that fails. "], "molecules": {"Pt(acac)2": {"spin": "singlet", "reacting_bonds": ["Pt–O 1.99 Å, order 0.60; summed over that group's 2 donor atoms, 1.21"], "charges_e": ["Pt +0.34"], "dipole_D": 0.0, "symmetry_number": 4}, "SiH2Cl2": {"spin": "singlet", "reacting_bonds": ["Si–H 1.47 Å, order 0.94"], "charges_e": ["Si +0.35"], "dipole_D": 1.23, "symmetry_number": 2}, "PtH(acac)": {"spin": "singlet", "reacting_bonds": ["Pt–H 1.54 Å, order 0.98"], "charges_e": ["Pt +0.15"], "dipole_D": 2.88, "symmetry_number": 1}, "SiHCl2OC(CH3)(CHC(CH3)(O))": {"spin": "singlet", "reacting_bonds": ["Si–O 1.72 Å, order 0.91; summed over that group's 2 donor atoms, 1.53"], "charges_e": ["Si +0.37"], "dipole_D": 7.46, "symmetry_number": 1}}, "reaction_enthalpy_at_298_K_kJ_mol": {"ωB97M-V": 79.0, "PW6B95-D3(BJ)": 85.4, "PBE0-D3(BJ)": 91.1, "r²SCAN-D4": 107.0, "range": "28.0 kJ/mol, 31% of their mean size", "signs": "agree"}, "of_which_zero_point_kJ_mol": -5.3, "reaction_entropy_at_298_K_J_mol_K": 54.8, "ωB97M-V_reaction_free_energy_at_1_bar_kJ_mol": {"100 °C": 58.5, "200 °C": 53.0, "300 °C": 47.4, "400 °C": 41.8}, "paths": [{"whole_spin": "singlet", "tries": 216, "path": "The lowest found. A lower one may exist.", "stages": [{"saddle_between": "the reactants' complex and the products' complex, by descents in DFT", "imaginary_mode_cm-1": "154i", "enthalpy_over_the_free_reactants_at_298_K_kJ_mol": {"ωB97M-V": 101.6, "PBE0-D3(BJ)": 99.8, "r²SCAN-D4": 100.1, "range": "1.8 kJ/mol, 2% of their mean size", "signs": "agree"}, "of_which_zero_point_kJ_mol": -0.5, "entropy_at_298_K_J_mol_K": -158.5, "parting": ["Pt–O 1.98 Å, order 0.60; summed over that group's 2 donor atoms, 0.77", "Si–H 1.52 Å, order 0.75"], "forming": ["Pt–H 1.85 Å, order 0.26", "Si–O 2.58 Å, order 0.11"], "other_bonds_between_the_two": ["Pt–Si 2.90 Å, order 0.17"], "charge_on_the_first_reactants_atoms_e": 0.07, "structure_Å": "Pt 0.00 0.00 0.00; C 1.20 -0.75 4.46; H 1.65 -1.65 4.90; H 1.82 0.13 4.69; H 0.21 -0.57 4.90; C 1.05 -0.84 2.95; O 0.39 0.09 2.41; C 1.69 -1.92 2.28; H 2.24 -2.61 2.92; C 1.68 -2.24 0.93; C 2.43 -3.48 0.47; H 3.18 -3.19 -0.28; H 2.92 -4.00 1.30; H 1.72 -4.16 -0.02; O 1.11 -1.64 -0.06; C -2.74 3.19 -0.66; H -3.06 3.34 0.38; H -3.60 3.31 -1.33; H -1.98 3.95 -0.89; C -2.11 1.82 -0.78; O -1.10 1.66 -0.03; C -2.65 0.87 -1.66; H -3.53 1.17 -2.23; C -2.17 -0.43 -1.87; C -2.89 -1.34 -2.83; H -3.21 -2.25 -2.30; H -2.18 -1.66 -3.62; H -3.76 -0.86 -3.30; O -1.16 -0.96 -1.31; Cl 3.08 1.91 2.52; Si 1.46 2.15 1.29; H 0.28 2.56 2.04; H 1.54 0.96 0.35; Cl 1.89 3.68 -0.01"}], "lowest_complexes_found": [{"what": "the products' complex", "enthalpy_over_the_free_reactants_at_298_K_kJ_mol": {"ωB97M-V": -80.3, "PBE0-D3(BJ)": -76.7, "r²SCAN-D4": -69.2, "range": "11.1 kJ/mol, 15% of their mean size", "signs": "agree"}, "entropy_at_298_K_J_mol_K": -162.0, "parting": ["Pt–O 2.80 Å, order 0.00", "Si–H 2.82 Å, order 0.02"], "forming": ["Pt–H 1.52 Å, order 0.95", "Si–O 1.73 Å, order 0.93; summed over that group's 2 donor atoms, 1.66"], "other_bonds_between_the_two": ["Pt–Si 2.33 Å, order 0.82", "Pt–H 1.65 Å, order 0.54"], "charge_on_the_first_reactants_atoms_e": 0.15}]}], "rates": {"°C": [100, 200, 300, 400], "log10_rate_constant_cm3_per_molecule_and_s": {"ωB97M-V": [-29.1, -26.0, -24.0, -22.6], "PBE0-D3(BJ)": [-28.8, -25.8, -23.9, -22.5], "r²SCAN-D4": [-28.9, -25.9, -23.9, -22.5], "range": [0.3, 0.2, 0.1, 0.1]}, "ωB97M-V_log10_chance_per_collision": [-19.5, -16.5, -14.5, -13.1], "ωB97M-V_limited_at_300_°C_by": "a saddle", "ωB97M-V_tunnelling_factor_at_the_highest_saddle": [1.0, 1.0, 1.0, 1.0]}, "doubts": ["Some of these results are doubtful; see the notes after them."], "notes_on_the_results": {"doubts": ["The singlet saddle didn't converge in PW6B95-D3(BJ).", "A complex didn't converge in PW6B95-D3(BJ)."]}, "run_times": ["search over shapes, conformers and spins, with the learned potential OrbMol-v2 (29 atoms): 145 s on 16 vCPUs (AMD EPYC).", "ωB97X-D3(BJ) relaxations and vibrations, and single points in four functionals, in PySCF (29 atoms): 3,255 s on 16 vCPUs (AMD EPYC).", "search over shapes, conformers and spins, with the learned potential OrbMol-v2, 3 runs (5 to 18 atoms): 13 to 120 s each on 4 vCPUs (AMD EPYC, Intel Xeon).", "ωB97X-D3(BJ) relaxations and vibrations, and single points in four functionals, in PySCF (5 atoms): 66 s on 4 vCPUs (AMD EPYC).", "ωB97X-D3(BJ) relaxations and vibrations, and single points in four functionals, in PySCF, 2 runs (16 to 18 atoms): 1,110 to 1,470 s each on 8 vCPUs (AMD EPYC).", "search for a reaction's path, with the learned potential OrbMol-v2, 2 runs (34 atoms): 1,413 to 3,806 s each on 16 vCPUs (AMD EPYC, Intel Xeon).", "ωB97X-D3(BJ) saddle search and vibrations, and single points in four functionals, in PySCF (34 atoms): 38,181 s on 32 vCPUs (Intel Xeon).", "ωB97X-D3(BJ) relaxation of a complex, its vibrations, and single points in four functionals, in PySCF (34 atoms): 18,549 s on 32 vCPUs (AMD EPYC)."]}